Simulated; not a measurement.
{"material": "P-4m2 InGaP₂(100) [zincblende (110)] on Cc Cu₂GeSe₃(010)", "family": "junctions of semiconductors and insulators", "design": {"substrate": "Cu2GeSe3", "film": "InGaP2", "fit": 1}, "method": "One abrupt interface between two stoichiometric slabs in vacuum, at 0 K, with the film strained to the substrate. Indices are on the axes of each space group's standard setting. Each crystal was relaxed beforehand in r²SCAN+rVV10 in VASP. The learned potential PET-MAD ranked its faces and endings, and with D3 chose the arrangement, and but for magnetic metals and some other magnets set the film's thinning and inner displacements and each slab's far face, which DFT holds as they are. r²SCAN+rVV10 in our DFT code (PAW, 480 eV, dipole correction) relaxed up to 6 Å on each side of the interface, and the same atoms of each slab alone, for up to three pairs of endings. The values are those of the pair with the highest work of separation less the cost of its two cuts, which is the potential's less what the bare slabs gain in DFT. Band edges are those of the unstrained bulk crystals in HSE06, plus any spin–orbit shift from r²SCAN in VASP, lined up by the atoms' potentials in each slab's middle, and followed to the interface along any field there.", "check_against_measurements": {"summary": "The valence offsets were compared with published measurements on 103 pairs, whatever face was measured, and the conduction offsets on 40, many of them derived from measured gaps. They were 0.91 and 0.93 eV off (root mean square). Half of the valence offsets were within 0.38 eV, but 19 missed by over 1 eV, and the worst by 3.9 eV. Sorted afterwards, those with a face that is said to be made neutral by a partly filled plane, or with a warning of a field, did no better than predicting no change, and those with a gap of over 6 eV were about 1.2 eV off. The work and the dipole are unchecked. About a fifth of the library was added after this comparison: most of its magnets, ordered alloys and semimetals, every crystal of over 24 atoms, and those with Pr, Nd or a noble gas.", "properties": {"valence offset": {"bar": "missed, with a mean error in a change of 0.92 eV, against a bar of 0.35 and 1.76 for predicting no change", "least_change_taken_as_resolved": "0.95 eV"}, "conduction offset": {"bar": "missed, with a mean error in a change of 0.70 eV, against a bar of 0.35 and 1.42 for predicting no change", "least_change_taken_as_resolved": "0.95 eV"}}}, "known_limit": "Our DFT code often warns that a k-mesh, which is shifted off Γ, lacks the crystal's symmetry. For 107 bulk crystals with that warning, the HSE06 gaps were within 0.1 eV of VASP's. Its effect on the slabs is untested.", "warnings": ["Under this face, InGaP₂'s ordered cell has planes with unlike shares of In and Ga, where a random alloy's are alike. So its bare levels and the values belong to this ordering and ending, and needn't be the alloy's.", "InGaP₂ is a small ordered cell, which stands for a crystal whose mixed atoms are usually disordered. Its gap and band edges may differ from a random one's by a few tenths of an eV.", "Nothing tests how far the two crystals would react in time, or whether this interface could be grown. Other faces, endings or oxygen contents can give very different values."], "substrate": {"formula": "Cu2GeSe3", "space_group": "Cc", "lattice_lengths_A": [6.754, 11.783, 6.797], "face": "(010)", "cells_in_the_ending": 1, "outer_planes_before_relaxing": "CuGeSe₂, Cu₂Se₂ at 1.9 Å", "on_the_relaxed_bare_face": "each element's outermost atom lies at a depth of 0.0 Å for Se, 0.8 Å for Ge and 0.9 Å for Cu", "hse06_gap_eV": 0.48, "r2scan_rvv10_gap_without_spin_orbit_coupling_eV": 0.08, "spin_orbit_coupling_included": true, "bare_ionisation_energy_eV": 5.32, "bare_electron_affinity_eV": 4.84}, "film": {"formula": "InGaP2", "space_group": "P-4m2", "lattice_lengths_A": [3.985, 3.985, 5.709], "face": "(100)", "cells_in_the_ending": 1, "outer_planes_before_relaxing": "GaP, InP at 2.0 Å", "on_the_relaxed_bare_face": "each element's outermost atom lies at a depth of 0.0 Å for P, 0.7 Å for Ga and 2.2 Å for In", "note": "The lattice lengths are the unstrained crystal's, and the bare levels the strained film's.", "hse06_gap_eV": 1.78, "r2scan_rvv10_gap_without_spin_orbit_coupling_eV": 1.39, "spin_orbit_coupling_included": true, "bare_ionisation_energy_eV": 5.71, "bare_electron_affinity_eV": 3.93}, "fit": "2 cells of InGaP₂(100) on 1 of Cu₂GeSe₃(010), with [01-1] along [100], in 43.4 Å² and 96 atoms; the film is strained by −1.4% and −3.4% in the plane and +1.9% along its normal", "values": {"valence_offset_eV": -0.59, "conduction_offset_eV": 0.71, "work_of_separation_J_per_m2": 1.55, "shortest_distance_across_A": 2.21, "interface_dipole_eV": -0.21, "alignment": "straddling (type I), with the lower conduction edge in Cu₂GeSe₃ and the higher valence edge in Cu₂GeSe₃"}, "standard_errors": {"work_of_separation_J_per_m2": 0.02, "valence_offset_eV": 0.02, "conduction_offset_eV": 0.02, "interface_dipole_eV": 0.17, "shortest_distance_across_A": 0.01}, "definitions": {"valence_offset_eV": "The film's valence edge less the substrate's.", "conduction_offset_eV": "The film's conduction edge less the substrate's.", "work_of_separation_J_per_m2": "The energy to part the interface into two relaxed slabs, with the film still strained.", "shortest_distance_across_A": "The shortest distance between an atom of the substrate and one of the film.", "interface_dipole_eV": "How far joining raises the film's levels against the substrate's, from where a common vacuum level puts them.", "standard_errors": "Rough allowances for tied endings, a field in a slab, charge in r²SCAN's bands or a semimetal's gap on the k-mesh. They aren't statistical, and leave out the method's own error."}, "search": ["the learned potential PET-MAD, with D3's dispersion, relaxed 32 placings of 2 pairs of endings, and has a work of separation of 1.54 J/m² for this one", "Cu₂GeSe₃ ends, before relaxing and in one cell of its face, in CuGeSe₂, Cu₂Se₂ at 1.9 Å", "InGaP₂ ends, before relaxing and in one cell of its face, in GaP, InP at 2.0 Å", "InGaP₂'s indices are on its ordered cell's axes, and its (100) is the (110) face of its parent zincblende"], "other_endings": ["in the same DFT with InGaP₂ ending in InP, GaP at 2.0 Å, which ranks 0.03 J/m² behind: valence offset −0.56 eV, conduction offset +0.74 eV, dipole −0.55 eV and work of separation 1.52 J/m², with a bare ionisation energy of 5.33 eV for InGaP₂ and P–Cu nearest across (its joined cell's furthest atom, of Se, moved 0.18 Å)", "another pair of endings ties with the first, in this ranking or in the potential's alone, so its values could have come first"], "bonding": "shortest distance across 2.21 Å (P–Cu, the film's atom first); contacts within 1.17 times their covalent radii and 0.7 Å of both atoms' shortest: P–Cu 2.3 per nm² at 2.21 Å, P–Ge 2.3 per nm² at 2.34 Å, Ga–Se 4.6 per nm² at 2.47–2.48 Å", "structure": {"cell_A": [[6.754, 0.0, 0.0], [2.229, 6.421, 0.0], [0.0, 0.0, 60.48]], "symbols": "Se Se Cu Ge Cu Se Se Cu Ge Cu Se Se Se Se Cu Ge Cu Se Se Cu Ge Cu Se Se Se Se Cu Ge Cu Se Se Cu Ge Cu Se Se Se Se Cu Ge Cu Se Se Cu Ge Cu Se Se In P Ga P In P Ga P In P Ga P In P Ga P In P Ga P In P Ga P In P Ga P In P Ga P In P Ga P In P Ga P In P Ga P In P Ga P", "substrate_atoms": 48, "positions_from_the_learned_potential_A": [[2.07, 3.98, 7.19], [4.34, 0.84, 7.1], [8.47, 6.19, 7.99], [4.05, 3.0, 7.86], [3.4, 0.12, 9.19], [5.52, 4.11, 9.3], [1.08, 0.87, 9.34], [7.79, 3.29, 9.27], [6.65, 0.15, 11.24], [4.47, 3.2, 11.27], [2.19, 4.08, 11.26], [4.37, 0.82, 11.28], [5.47, 4.04, 13.27], [1.09, 0.86, 13.27], [3.36, 0.0, 13.28], [7.74, 3.35, 13.29], [6.67, 0.03, 15.18], [2.17, 4.08, 15.21], [4.43, 0.86, 15.22], [4.4, 3.24, 15.25], [3.25, 0.14, 17.14], [7.86, 3.21, 17.16], [5.59, 4.07, 17.17], [0.98, 0.83, 17.17], [2.1, 4.04, 19.16], [4.47, 0.86, 19.16], [6.74, 0.0, 19.17], [4.36, 3.35, 19.19], [3.29, 0.03, 21.08], [5.55, 4.08, 21.1], [1.05, 0.86, 21.12], [7.78, 3.24, 21.14], [6.62, 0.14, 23.03], [4.48, 3.21, 23.05], [2.21, 4.07, 23.06], [4.36, 0.83, 23.06], [5.48, 4.04, 25.04], [1.09, 0.86, 25.06], [5.59, 6.42, 25.06], [7.74, 3.35, 25.07], [6.65, 0.02, 26.99], [2.19, 4.07, 26.97], [4.43, 0.87, 27.01], [4.42, 3.25, 27.02], [3.37, 0.09, 28.97], [7.85, 3.3, 28.94], [5.57, 4.08, 28.96], [1.07, 0.87, 28.93], [5.23, 6.23, 52.82], [5.24, 3.84, 53.38], [4.43, 3.25, 51.21], [4.5, 0.9, 51.17], [3.31, 0.04, 49.11], [5.41, 3.96, 49.14], [4.43, 3.26, 47.11], [4.51, 0.91, 47.11], [3.32, 0.06, 45.08], [5.42, 3.99, 45.07], [4.43, 3.26, 43.04], [4.51, 0.91, 43.04], [3.32, 0.06, 41.01], [5.42, 3.99, 41.01], [4.43, 3.26, 38.98], [4.51, 0.91, 38.98], [3.32, 0.06, 36.95], [5.42, 3.99, 36.95], [4.42, 3.26, 34.95], [4.5, 0.91, 34.91], [3.31, 0.05, 32.88], [5.45, 3.97, 32.94], [4.34, 3.33, 30.98], [4.53, 0.93, 30.82], [7.49, 3.02, 52.82], [0.75, 0.63, 53.38], [6.69, 0.04, 51.21], [2.24, 4.11, 51.17], [7.8, 3.25, 49.11], [0.92, 0.75, 49.14], [6.69, 0.05, 47.11], [2.25, 4.12, 47.11], [7.81, 3.27, 45.08], [0.93, 0.78, 45.07], [6.69, 0.05, 43.04], [2.25, 4.12, 43.04], [7.81, 3.27, 41.01], [0.93, 0.78, 41.01], [6.69, 0.05, 38.98], [2.25, 4.12, 38.98], [7.81, 3.27, 36.95], [0.93, 0.78, 36.95], [6.69, 0.05, 34.94], [2.24, 4.12, 34.91], [7.85, 3.29, 32.83], [0.93, 0.79, 32.93], [8.95, 6.36, 30.97], [2.17, 4.07, 30.72]], "relaxed_positions_A": [[2.07, 3.98, 7.19], [4.34, 0.84, 7.1], [8.47, 6.19, 7.99], [4.05, 3.0, 7.86], [3.4, 0.12, 9.19], [5.52, 4.11, 9.3], [1.08, 0.87, 9.34], [7.79, 3.29, 9.27], [6.65, 0.15, 11.24], [4.47, 3.2, 11.27], [2.19, 4.08, 11.26], [4.37, 0.82, 11.28], [5.47, 4.04, 13.27], [1.09, 0.86, 13.27], [3.36, 0.0, 13.28], [7.74, 3.35, 13.29], [6.67, 0.03, 15.18], [2.17, 4.08, 15.21], [4.43, 0.86, 15.22], [4.4, 3.24, 15.25], [3.25, 0.14, 17.14], [7.86, 3.21, 17.16], [5.59, 4.07, 17.17], [0.98, 0.83, 17.17], [2.1, 4.04, 19.16], [4.47, 0.86, 19.16], [6.74, 0.0, 19.17], [4.36, 3.35, 19.19], [3.29, 0.03, 21.08], [5.55, 4.08, 21.1], [1.05, 0.86, 21.12], [7.78, 3.24, 21.14], [6.62, 0.14, 23.03], [4.48, 3.21, 23.05], [2.21, 4.07, 23.06], [4.36, 0.83, 23.06], [5.47, 4.04, 25.04], [1.09, 0.86, 25.06], [5.58, 6.42, 25.06], [7.74, 3.36, 25.07], [6.65, 0.02, 26.99], [2.18, 4.06, 26.97], [4.42, 0.87, 27.01], [4.41, 3.24, 27.02], [3.37, 0.09, 28.96], [7.86, 3.3, 28.96], [5.57, 4.07, 28.95], [1.06, 0.88, 28.93], [5.24, 6.23, 52.84], [5.25, 3.84, 53.4], [4.43, 3.25, 51.23], [4.51, 0.9, 51.19], [3.32, 0.04, 49.13], [5.42, 3.96, 49.16], [4.43, 3.26, 47.12], [4.52, 0.91, 47.13], [3.32, 0.06, 45.09], [5.43, 3.99, 45.09], [4.43, 3.26, 43.06], [4.52, 0.91, 43.06], [3.32, 0.06, 41.03], [5.43, 3.99, 41.03], [4.43, 3.26, 39.0], [4.52, 0.91, 39.0], [3.32, 0.06, 36.97], [5.43, 3.99, 36.97], [4.42, 3.27, 34.96], [4.5, 0.91, 34.92], [3.31, 0.05, 32.88], [5.45, 3.97, 32.95], [4.35, 3.33, 30.97], [4.53, 0.93, 30.81], [7.5, 3.02, 52.84], [0.76, 0.63, 53.4], [6.7, 0.04, 51.23], [2.24, 4.11, 51.19], [7.81, 3.25, 49.13], [0.92, 0.75, 49.16], [6.7, 0.05, 47.12], [2.25, 4.12, 47.13], [7.81, 3.27, 45.09], [0.94, 0.78, 45.09], [6.7, 0.05, 43.06], [2.25, 4.12, 43.06], [7.81, 3.27, 41.03], [0.94, 0.78, 41.03], [6.7, 0.05, 39.0], [2.25, 4.12, 39.0], [7.81, 3.27, 36.97], [0.94, 0.78, 36.97], [6.69, 0.05, 34.95], [2.24, 4.12, 34.93], [7.86, 3.3, 32.84], [0.93, 0.8, 32.94], [8.95, 6.38, 30.96], [2.18, 4.07, 30.72]], "largest_force_eV_per_A": 0.022}, "run_times": ["structure search with the learned potential PET-MAD and D3 (96 atoms): 136 s on 16 vCPUs (Intel Xeon).", "r²SCAN+rVV10 potentials and edges of a bulk crystal in our DFT code, 2 runs (4 to 12 atoms): 5 to 21 s each on 16 vCPUs (AMD EPYC).", "HSE06 band edges of a bulk crystal in our DFT code, 2 runs (4 to 12 atoms): 8 to 28 s each on 16 vCPUs (AMD EPYC).", "r²SCAN+rVV10 relaxation of a slab in our DFT code, 5 runs (48 to 96 atoms): 50 to 523 s each on 16 vCPUs (AMD EPYC, Intel Xeon).", "r²SCAN+rVV10 single point of a slab in our DFT code, 5 runs (48 to 96 atoms): 20 to 227 s each on 16 vCPUs (AMD EPYC, Intel Xeon)."]}